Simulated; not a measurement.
{"material": "Fd-3m Si(110) on F-43m AlSb(110)", "family": "junctions of semiconductors and insulators", "design": {"substrate": "AlSb", "film": "Si", "fit": 1}, "method": "One abrupt interface between two stoichiometric slabs in vacuum, at 0 K, with the film strained to the substrate. Indices are on the axes of each space group's standard setting. Each crystal was relaxed beforehand in r²SCAN+rVV10 in VASP. The learned potential PET-MAD ranked its faces and endings, and with D3 chose the arrangement, and but for magnetic metals and some other magnets set the film's thinning and inner displacements and each slab's far face, which DFT holds as they are. r²SCAN+rVV10 in our DFT code (PAW, 480 eV, dipole correction) relaxed up to 6 Å on each side of the interface, and the same atoms of each slab alone, for up to three pairs of endings. The values are those of the pair with the highest work of separation less the cost of its two cuts, which is the potential's less what the bare slabs gain in DFT. Band edges are those of the unstrained bulk crystals in HSE06, plus any spin–orbit shift from r²SCAN in VASP, lined up by the atoms' potentials in each slab's middle, and followed to the interface along any field there.", "check_against_measurements": {"summary": "The valence offsets were compared with published measurements on 103 pairs, whatever face was measured, and the conduction offsets on 40, many of them derived from measured gaps. They were 0.91 and 0.93 eV off (root mean square). Half of the valence offsets were within 0.38 eV, but 19 missed by over 1 eV, and the worst by 3.9 eV. Sorted afterwards, those with a face that is said to be made neutral by a partly filled plane, or with a warning of a field, did no better than predicting no change, and those with a gap of over 6 eV were about 1.2 eV off. The work and the dipole are unchecked. About a fifth of the library was added after this comparison: most of its magnets, ordered alloys and semimetals, every crystal of over 24 atoms, and those with Pr, Nd or a noble gas.", "properties": {"valence offset": {"bar": "missed, with a mean error in a change of 0.92 eV, against a bar of 0.35 and 1.76 for predicting no change", "least_change_taken_as_resolved": "0.95 eV"}, "conduction offset": {"bar": "missed, with a mean error in a change of 0.70 eV, against a bar of 0.35 and 1.42 for predicting no change", "least_change_taken_as_resolved": "0.95 eV"}}}, "known_limit": "Our DFT code often warns that a k-mesh, which is shifted off Γ, lacks the crystal's symmetry. For 107 bulk crystals with that warning, the HSE06 gaps were within 0.1 eV of VASP's. Its effect on the slabs is untested.", "warnings": ["Nothing tests how far the two crystals would react in time, or whether this interface could be grown. Other faces, endings or oxygen contents can give very different values."], "caution": "Some of these results are doubtful; see the notes after them.", "substrate": {"formula": "AlSb", "space_group": "F-43m", "lattice_lengths_A": [6.165, 6.165, 6.165], "face": "(110)", "cells_in_the_ending": 1, "outer_planes_before_relaxing": "AlSb, AlSb at 2.2 Å", "on_the_relaxed_bare_face": "each element's outermost atom lies at a depth of 0.0 Å for Sb and 0.8 Å for Al", "hse06_gap_eV": 1.55, "r2scan_rvv10_gap_without_spin_orbit_coupling_eV": 1.45, "spin_orbit_coupling_included": true, "bare_ionisation_energy_eV": 5.07, "bare_electron_affinity_eV": 3.51}, "film": {"formula": "Si", "space_group": "Fd-3m", "lattice_lengths_A": [5.431, 5.431, 5.431], "face": "(110)", "cells_in_the_ending": 1, "outer_planes_before_relaxing": "Si₂, Si₂ at 1.9 Å", "note": "The lattice lengths are the unstrained crystal's, and the bare levels the strained film's.", "hse06_gap_eV": 1.12, "r2scan_rvv10_gap_without_spin_orbit_coupling_eV": 0.72, "spin_orbit_coupling_included": false, "bare_ionisation_energy_eV": 5.28, "bare_electron_affinity_eV": 4.16}, "fit": "4 cells of Si(110) on 3 of AlSb(110), with [1-10] along [1-1-2], in 80.6 Å² and 170 atoms; the film is strained by −1.7% and −1.7% in the plane and +1.1% along its normal", "values": {"valence_offset_eV": 0.23, "conduction_offset_eV": -0.21, "work_of_separation_J_per_m2": 1.71, "shortest_distance_across_A": 2.4, "interface_dipole_eV": 0.44, "alignment": "straddling (type I), with the lower conduction edge in Si and the higher valence edge in Si"}, "standard_errors": {}, "definitions": {"valence_offset_eV": "The film's valence edge less the substrate's.", "conduction_offset_eV": "The film's conduction edge less the substrate's.", "work_of_separation_J_per_m2": "The energy to part the interface into two relaxed slabs, with the film still strained.", "shortest_distance_across_A": "The shortest distance between an atom of the substrate and one of the film.", "interface_dipole_eV": "How far joining raises the film's levels against the substrate's, from where a common vacuum level puts them."}, "search": ["the learned potential PET-MAD, with D3's dispersion, relaxed 32 placings, and has a work of separation of 1.66 J/m² for this one", "AlSb ends, before relaxing and in one cell of its face, in AlSb, AlSb at 2.2 Å", "Si ends, before relaxing and in one cell of its face, in Si₂, Si₂ at 1.9 Å", "the far face of Si, away from the interface, is capped with hydrogen, which the count of atoms includes"], "other_endings": [], "bonding": "shortest distance across 2.40 Å (Si–Al, the film's atom first); contacts within 1.17 times their covalent radii and 0.7 Å of both atoms' shortest: Si–Al 5.0 per nm² at 2.40–2.55 Å, Si–Sb 5.0 per nm² at 2.55–2.75 Å", "structure": {"cell_A": [[4.359, 6.165, 0.0], [-8.719, 6.165, 0.0], [0.0, 0.0, 60.48]], "symbols": "Al Sb Al Sb Al Sb Al Sb Al Sb Al Sb Al Sb Al Sb Al Sb Al Sb Al Sb Al Sb Al Sb Al Sb Al Sb Al Sb Al Sb Al Sb Al Sb Al Sb Al Sb Al Sb Al Sb Al Sb Al Sb Al Sb Al Sb Al Sb Al Sb Al Sb Al Sb Al Sb Al Sb Si Si Si Si Si Si Si Si Si Si Si Si Si Si Si Si Si Si Si Si Si Si Si Si H H Si Si Si Si Si Si Si Si Si Si Si Si Si Si Si Si Si Si Si Si Si Si Si Si H H Si Si Si Si Si Si Si Si Si Si Si Si Si Si Si Si Si Si Si Si Si Si Si Si H H Si Si Si Si Si Si Si Si Si Si Si Si Si Si Si Si Si Si Si Si Si Si Si Si H H", "substrate_atoms": 66, "positions_from_the_learned_potential_A": [[-4.37, 6.65, 7.73], [-2.18, 7.9, 6.92], [-2.18, 9.22, 9.24], [-4.36, 10.77, 9.38], [-4.36, 6.19, 11.54], [-2.18, 7.74, 11.5], [-2.18, 9.25, 13.7], [-4.36, 10.79, 13.7], [-4.36, 6.17, 15.88], [-2.18, 7.71, 15.88], [-2.18, 9.25, 18.06], [-4.36, 10.79, 18.06], [-4.36, 6.17, 20.24], [-2.18, 7.71, 20.24], [-2.18, 9.25, 22.42], [-4.36, 10.79, 22.42], [-4.34, 6.15, 24.65], [-2.19, 7.74, 24.68], [-2.17, 9.3, 26.89], [-4.38, 10.73, 26.66], [-4.3, 5.74, 29.35], [-2.26, 7.9, 29.22], [-0.01, 0.49, 7.73], [-6.54, 7.9, 6.92], [-6.54, 9.22, 9.24], [0.0, 4.61, 9.38], [-0.0, 0.02, 11.54], [-6.54, 7.74, 11.5], [-6.54, 9.25, 13.7], [0.0, 4.62, 13.7], [0.0, 0.0, 15.88], [-6.54, 7.71, 15.88], [-6.54, 9.25, 18.06], [0.0, 4.62, 18.06], [-8.72, 6.17, 20.24], [-6.54, 7.71, 20.24], [2.18, 3.08, 22.42], [0.0, 4.62, 22.42], [-8.71, 6.17, 24.55], [-6.53, 7.67, 24.56], [2.13, 3.13, 26.65], [-0.05, 4.63, 26.63], [-4.32, 12.21, 28.82], [-6.49, 7.52, 28.57], [-0.01, 6.65, 7.73], [-2.18, 1.73, 6.92], [-2.18, 3.06, 9.24], [-4.36, 4.61, 9.38], [-0.0, 6.19, 11.54], [-2.18, 1.57, 11.5], [-2.18, 3.08, 13.7], [-4.36, 4.62, 13.7], [0.0, 6.17, 15.88], [-2.18, 1.54, 15.88], [-2.18, 3.08, 18.06], [-4.36, 4.62, 18.06], [0.0, 6.17, 20.24], [-2.18, 1.54, 20.24], [-2.18, 3.08, 22.42], [-4.36, 4.62, 22.42], [-0.03, 6.23, 24.52], [2.19, 7.68, 24.56], [-2.19, 3.1, 26.67], [-4.32, 4.62, 26.89], [0.08, 6.12, 28.78], [2.29, 7.63, 28.72], [-3.26, 5.56, 52.37], [-3.27, 7.88, 52.37], [0.01, 5.55, 50.44], [-2.19, 4.8, 50.44], [-3.26, 5.55, 48.5], [-3.27, 7.88, 48.5], [0.01, 5.55, 46.57], [-2.18, 4.79, 46.57], [-3.26, 5.55, 44.63], [-3.27, 7.88, 44.63], [0.01, 5.55, 42.69], [-2.18, 4.79, 42.69], [-3.26, 5.55, 40.74], [-3.27, 7.88, 40.74], [0.01, 5.55, 38.8], [-2.18, 4.79, 38.8], [-3.26, 5.55, 36.86], [-3.27, 7.88, 36.86], [0.08, 5.52, 34.88], [-2.11, 4.78, 34.95], [-3.24, 5.54, 33.08], [-3.27, 7.87, 33.12], [-0.27, 5.49, 31.07], [-2.52, 4.82, 30.99], [-2.53, 5.05, 53.56], [-4.0, 8.4, 53.56], [1.1, 2.48, 52.37], [1.09, 4.8, 52.37], [-4.35, 8.64, 50.44], [-6.54, 7.88, 50.44], [1.1, 2.47, 48.5], [1.09, 4.79, 48.5], [-4.35, 8.63, 46.57], [-6.54, 7.88, 46.57], [1.1, 2.47, 44.63], [1.08, 4.79, 44.63], [-4.35, 8.63, 42.69], [-6.54, 7.88, 42.69], [1.1, 2.47, 40.74], [1.08, 4.79, 40.74], [-4.35, 8.63, 38.8], [-6.54, 7.88, 38.8], [1.1, 2.47, 36.86], [1.08, 4.79, 36.86], [-4.43, 8.66, 34.96], [-6.62, 7.9, 34.87], [1.09, 2.49, 32.84], [1.1, 4.8, 32.86], [-4.07, 8.74, 31.12], [-6.24, 7.86, 31.09], [-6.89, 8.13, 53.56], [0.35, 5.32, 53.56], [-1.08, 8.64, 52.37], [-5.45, 4.8, 52.37], [-2.17, 2.47, 50.44], [-0.01, 7.88, 50.44], [-1.08, 8.64, 48.5], [-5.45, 4.79, 48.5], [-2.17, 2.47, 46.57], [-0.01, 7.88, 46.57], [-1.08, 8.63, 44.63], [-5.45, 4.79, 44.63], [-2.17, 2.47, 42.69], [-0.01, 7.88, 42.69], [-1.08, 8.63, 40.74], [-5.45, 4.79, 40.74], [-2.17, 2.47, 38.8], [-0.01, 7.88, 38.8], [-1.08, 8.63, 36.86], [-5.45, 4.79, 36.86], [-2.11, 2.46, 34.88], [0.07, 7.84, 34.98], [-1.13, 8.66, 33.19], [-5.41, 4.79, 33.18], [-2.53, 2.49, 31.03], [-0.36, 7.82, 31.2], [-0.35, 8.13, 53.56], [-6.18, 5.32, 53.56], [3.28, 5.56, 52.37], [-1.09, 1.71, 52.37], [-6.53, 5.55, 50.44], [-4.37, 10.96, 50.44], [3.28, 5.55, 48.5], [-1.09, 1.71, 48.5], [-6.53, 5.55, 46.57], [-4.36, 10.96, 46.57], [3.28, 5.55, 44.63], [-1.1, 1.71, 44.63], [-6.53, 5.55, 42.69], [-4.36, 10.96, 42.69], [3.28, 5.55, 40.74], [-1.1, 1.71, 40.74], [-6.53, 5.55, 38.8], [-4.36, 10.96, 38.8], [3.28, 5.55, 36.86], [-1.1, 1.71, 36.86], [-6.59, 5.59, 34.98], [-4.42, 10.98, 34.88], [3.34, 5.55, 32.84], [-1.14, 1.72, 32.83], [-6.14, 5.53, 31.14], [-4.05, 11.06, 30.96], [-4.71, 11.21, 53.56], [-1.82, 2.24, 53.56]], "relaxed_positions_A": [[-4.37, 6.65, 7.73], [-2.18, 7.9, 6.92], [-2.18, 9.22, 9.24], [-4.36, 10.77, 9.38], [-4.36, 6.19, 11.54], [-2.18, 7.74, 11.5], [-2.18, 9.25, 13.7], [-4.36, 10.79, 13.7], [-4.36, 6.17, 15.88], [-2.18, 7.71, 15.88], [-2.18, 9.25, 18.06], [-4.36, 10.79, 18.06], [-4.36, 6.17, 20.24], [-2.18, 7.71, 20.24], [-2.18, 9.25, 22.42], [-4.36, 10.79, 22.42], [-4.34, 6.16, 24.65], [-2.19, 7.76, 24.67], [-2.15, 9.3, 26.9], [-4.39, 10.71, 26.65], [-4.34, 5.64, 29.43], [-2.21, 7.92, 29.26], [-0.01, 0.49, 7.73], [-6.54, 7.9, 6.92], [-6.54, 9.22, 9.24], [0.0, 4.61, 9.38], [-0.0, 0.02, 11.54], [-6.54, 7.74, 11.5], [-6.54, 9.25, 13.7], [0.0, 4.62, 13.7], [0.0, 0.0, 15.88], [-6.54, 7.71, 15.88], [-6.54, 9.25, 18.06], [0.0, 4.62, 18.06], [-8.72, 6.17, 20.24], [-6.54, 7.71, 20.24], [2.18, 3.08, 22.42], [0.0, 4.62, 22.42], [-8.71, 6.16, 24.56], [-6.53, 7.68, 24.56], [2.12, 3.13, 26.66], [-0.05, 4.65, 26.62], [-4.34, 12.18, 28.82], [-6.51, 7.52, 28.58], [-0.01, 6.65, 7.73], [-2.18, 1.73, 6.92], [-2.18, 3.06, 9.24], [-4.36, 4.61, 9.38], [-0.0, 6.19, 11.54], [-2.18, 1.57, 11.5], [-2.18, 3.08, 13.7], [-4.36, 4.62, 13.7], [0.0, 6.17, 15.88], [-2.18, 1.54, 15.88], [-2.18, 3.08, 18.06], [-4.36, 4.62, 18.06], [0.0, 6.17, 20.24], [-2.18, 1.54, 20.24], [-2.18, 3.08, 22.42], [-4.36, 4.62, 22.42], [-0.02, 6.23, 24.52], [2.19, 7.69, 24.56], [-2.2, 3.12, 26.67], [-4.32, 4.65, 26.9], [0.17, 6.05, 28.82], [2.3, 7.65, 28.73], [-3.26, 5.55, 52.41], [-3.27, 7.87, 52.41], [0.02, 5.55, 50.48], [-2.18, 4.79, 50.48], [-3.25, 5.55, 48.55], [-3.27, 7.87, 48.55], [0.02, 5.54, 46.61], [-2.18, 4.78, 46.61], [-3.25, 5.54, 44.67], [-3.27, 7.87, 44.67], [0.02, 5.54, 42.73], [-2.18, 4.78, 42.73], [-3.25, 5.54, 40.79], [-3.27, 7.87, 40.79], [0.02, 5.54, 38.84], [-2.18, 4.78, 38.84], [-3.25, 5.54, 36.9], [-3.27, 7.87, 36.9], [0.09, 5.51, 34.92], [-2.11, 4.77, 34.99], [-3.25, 5.52, 33.12], [-3.27, 7.86, 33.15], [-0.26, 5.5, 31.11], [-2.52, 4.82, 31.01], [-2.52, 5.04, 53.61], [-4.0, 8.39, 53.6], [1.1, 2.47, 52.41], [1.09, 4.79, 52.41], [-4.34, 8.63, 50.48], [-6.54, 7.87, 50.48], [1.11, 2.46, 48.55], [1.09, 4.79, 48.55], [-4.34, 8.62, 46.61], [-6.54, 7.87, 46.61], [1.11, 2.46, 44.67], [1.09, 4.78, 44.67], [-4.34, 8.62, 42.73], [-6.54, 7.87, 42.73], [1.11, 2.46, 40.79], [1.09, 4.78, 40.79], [-4.34, 8.62, 38.84], [-6.54, 7.87, 38.84], [1.11, 2.46, 36.9], [1.09, 4.78, 36.9], [-4.43, 8.65, 35.0], [-6.62, 7.89, 34.91], [1.1, 2.46, 32.87], [1.1, 4.78, 32.89], [-4.07, 8.7, 31.13], [-6.24, 7.81, 31.1], [-6.88, 8.12, 53.61], [0.36, 5.31, 53.6], [-1.08, 8.64, 52.41], [-5.45, 4.79, 52.41], [-2.16, 2.46, 50.48], [-0.0, 7.87, 50.48], [-1.07, 8.63, 48.55], [-5.45, 4.79, 48.55], [-2.16, 2.46, 46.61], [-0.0, 7.87, 46.61], [-1.07, 8.62, 44.67], [-5.45, 4.78, 44.67], [-2.16, 2.46, 42.73], [-0.0, 7.87, 42.73], [-1.07, 8.62, 40.79], [-5.45, 4.78, 40.79], [-2.16, 2.46, 38.84], [-0.0, 7.87, 38.84], [-1.07, 8.62, 36.9], [-5.45, 4.78, 36.9], [-2.1, 2.44, 34.91], [0.07, 7.82, 35.02], [-1.13, 8.66, 33.23], [-5.42, 4.79, 33.22], [-2.5, 2.5, 31.06], [-0.33, 7.83, 31.24], [-0.34, 8.12, 53.61], [-6.18, 5.31, 53.6], [3.28, 5.55, 52.41], [-1.09, 1.71, 52.41], [-6.52, 5.55, 50.48], [-4.36, 10.95, 50.48], [3.29, 5.55, 48.55], [-1.09, 1.7, 48.55], [-6.52, 5.54, 46.61], [-4.36, 10.95, 46.61], [3.28, 5.54, 44.67], [-1.09, 1.7, 44.67], [-6.52, 5.54, 42.73], [-4.36, 10.95, 42.73], [3.28, 5.54, 40.79], [-1.09, 1.7, 40.79], [-6.52, 5.54, 38.84], [-4.36, 10.95, 38.84], [3.28, 5.54, 36.9], [-1.09, 1.7, 36.9], [-6.59, 5.58, 35.03], [-4.42, 10.97, 34.92], [3.34, 5.53, 32.86], [-1.14, 1.69, 32.86], [-6.18, 5.47, 31.16], [-4.08, 11.03, 30.97], [-4.7, 11.2, 53.61], [-1.82, 2.23, 53.6]], "largest_force_eV_per_A": 0.019}, "notes_on_the_results": {"warnings": ["Alone, the slab of Si has states deep in its gap, as a face that isn't fully reconstructed does. Its bare levels, the dipole and the work may therefore be far from a real surface's, and so may the line-up where the crystals hardly bond."]}, "run_times": ["structure search with the learned potential PET-MAD and D3 (170 atoms): 464 s on 16 vCPUs (AMD EPYC).", "r²SCAN+rVV10 potentials and edges of a bulk crystal in our DFT code, 2 runs (2 atoms): 5 to 8 s each on 16 vCPUs (AMD EPYC, Intel Xeon).", "HSE06 band edges of a bulk crystal in our DFT code, 2 runs (2 atoms): 6 to 15 s each on 16 vCPUs (AMD EPYC, Intel Xeon).", "r²SCAN+rVV10 relaxation of a slab in our DFT code, 3 runs (66 to 170 atoms): 24 to 255 s each on 16 vCPUs (AMD EPYC).", "r²SCAN+rVV10 single point of a slab in our DFT code, 3 runs (66 to 170 atoms): 29 to 146 s each on 16 vCPUs (AMD EPYC)."]}